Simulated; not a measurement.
{"material": "Cmc2₁ BaMgF₄(010) on I-42d CdGeAs₂(110)", "family": "junctions of semiconductors and insulators", "design": {"substrate": "CdGeAs2", "film": "BaMgF4", "fit": 1}, "method": "One abrupt interface between two stoichiometric slabs in vacuum, at 0 K, with the film strained to the substrate. Indices are on the axes of each space group's standard setting. Each crystal was relaxed beforehand in r²SCAN+rVV10 in VASP. The learned potential PET-MAD ranked its faces and endings, and with D3 chose the arrangement, and but for magnetic metals and some other magnets set the film's thinning and inner displacements and each slab's far face, which DFT holds as they are. r²SCAN+rVV10 in our DFT code (PAW, 480 eV, dipole correction) relaxed up to 6 Å on each side of the interface, and the same atoms of each slab alone, for up to three pairs of endings. The values are those of the pair with the highest work of separation less the cost of its two cuts, which is the potential's less what the bare slabs gain in DFT. Band edges are those of the unstrained bulk crystals in HSE06, plus any spin–orbit shift from r²SCAN in VASP, lined up by the atoms' potentials in each slab's middle, and followed to the interface along any field there.", "check_against_measurements": {"summary": "The valence offsets were compared with published measurements on 103 pairs, whatever face was measured, and the conduction offsets on 40, many of them derived from measured gaps. They were 0.91 and 0.93 eV off (root mean square). Half of the valence offsets were within 0.38 eV, but 19 missed by over 1 eV, and the worst by 3.9 eV. Sorted afterwards, those with a face that is said to be made neutral by a partly filled plane, or with a warning of a field, did no better than predicting no change, and those with a gap of over 6 eV were about 1.2 eV off. The work and the dipole are unchecked. About a fifth of the library was added after this comparison: most of its magnets, ordered alloys and semimetals, every crystal of over 24 atoms, and those with Pr, Nd or a noble gas.", "properties": {"valence offset": {"bar": "missed, with a mean error in a change of 0.92 eV, against a bar of 0.35 and 1.76 for predicting no change", "least_change_taken_as_resolved": "0.95 eV"}, "conduction offset": {"bar": "missed, with a mean error in a change of 0.70 eV, against a bar of 0.35 and 1.42 for predicting no change", "least_change_taken_as_resolved": "0.95 eV"}}}, "known_limit": "Our DFT code often warns that a k-mesh, which is shifted off Γ, lacks the crystal's symmetry. For 107 bulk crystals with that warning, the HSE06 gaps were within 0.1 eV of VASP's. Its effect on the slabs is untested.", "warnings": ["Nothing tests how far the two crystals would react in time, or whether this interface could be grown. Other faces, endings or oxygen contents can give very different values."], "substrate": {"formula": "CdGeAs2", "space_group": "I-42d", "lattice_lengths_A": [5.96, 5.96, 11.266], "face": "(110)", "cells_in_the_ending": 1, "outer_planes_before_relaxing": "CdGeAs₂, CdGeAs₂ at 2.2 Å", "on_the_relaxed_bare_face": "each element's outermost atom lies at a depth of 0.0 Å for As, 0.9 Å for Cd and 1.0 Å for Ge", "hse06_gap_eV": 0.45, "r2scan_rvv10_gap_without_spin_orbit_coupling_eV": 0.15, "spin_orbit_coupling_included": true, "bare_ionisation_energy_eV": 5.09, "bare_electron_affinity_eV": 4.63}, "film": {"formula": "BaMgF4", "space_group": "Cmc2_1", "lattice_lengths_A": [4.108, 14.245, 5.765], "face": "(010)", "cells_in_the_ending": 1, "outer_planes_before_relaxing": "F, F at 0.4 Å, Ba at 0.7 Å, MgF at 1.6 Å", "on_the_relaxed_bare_face": "each element's outermost atom lies at a depth of 0.0 Å for F, 0.8 Å for Ba and 1.4 Å for Mg", "note": "The lattice lengths are the unstrained crystal's, and the bare levels the strained film's.", "hse06_gap_eV": 9.46, "r2scan_rvv10_gap_without_spin_orbit_coupling_eV": 8.11, "spin_orbit_coupling_included": true, "bare_ionisation_energy_eV": 10.04, "bare_electron_affinity_eV": 0.57}, "fit": "2 cells of BaMgF₄(010) on 1 of CdGeAs₂(110), with [10-1] along [1-11], in 47.5 Å² and 116 atoms; the film is strained by +2.6% and −2.3% in the plane and +0.0% along its normal", "values": {"valence_offset_eV": -5.64, "conduction_offset_eV": 3.37, "work_of_separation_J_per_m2": 0.48, "shortest_distance_across_A": 2.39, "interface_dipole_eV": -0.69, "alignment": "straddling (type I), with the lower conduction edge in CdGeAs₂ and the higher valence edge in CdGeAs₂"}, "standard_errors": {}, "definitions": {"valence_offset_eV": "The film's valence edge less the substrate's.", "conduction_offset_eV": "The film's conduction edge less the substrate's.", "work_of_separation_J_per_m2": "The energy to part the interface into two relaxed slabs, with the film still strained.", "shortest_distance_across_A": "The shortest distance between an atom of the substrate and one of the film.", "interface_dipole_eV": "How far joining raises the film's levels against the substrate's, from where a common vacuum level puts them."}, "search": ["the learned potential PET-MAD, with D3's dispersion, relaxed 32 placings, and has a work of separation of 0.50 J/m² for this one", "CdGeAs₂ ends, before relaxing and in one cell of its face, in CdGeAs₂, CdGeAs₂ at 2.2 Å", "BaMgF₄ ends, before relaxing and in one cell of its face, in F, F at 0.4 Å, Ba at 0.7 Å, MgF at 1.6 Å"], "other_endings": [], "bonding": "shortest distance across 2.39 Å (F–Ge, the film's atom first); contacts within 1.17 times their covalent radii and 0.7 Å of both atoms' shortest: Ba–As 4.2 per nm² at 3.34–3.46 Å", "structure": {"cell_A": [[7.035, 0.0, 0.0], [-1.986, 6.749, 0.0], [0.0, 0.0, 57.6]], "symbols": "As Cd Ge As As Cd Ge As As Cd Ge As As Cd Ge As As Cd Ge As As Cd Ge As As Cd Ge As As Cd Ge As As Cd Ge As As Cd Ge As As Cd Ge As F F Ba Mg F F F F Mg Ba F F F F Ba Mg F F F F Mg Ba F F F F Ba Mg F F F F Mg Ba F F F F Ba Mg F F F F Mg Ba F F F F Ba Mg F F F F Mg Ba F F F F Ba Mg F F F F Mg Ba F F", "substrate_atoms": 44, "positions_from_the_learned_potential_A": [[2.6, 6.12, 7.1], [2.2, 3.68, 7.97], [6.55, 0.16, 8.03], [-0.2, 2.53, 7.52], [-0.9, 5.86, 9.52], [1.62, 6.72, 9.54], [6.01, 3.42, 9.63], [3.71, 2.6, 9.82], [0.17, 2.64, 11.64], [0.01, 0.01, 11.78], [2.5, 3.36, 11.78], [2.59, 5.81, 11.86], [3.58, 2.43, 13.75], [6.04, 3.37, 13.87], [3.52, 0.0, 13.87], [-0.79, 6.0, 13.99], [2.73, 6.0, 15.86], [2.52, 3.37, 15.98], [7.03, 0.0, 15.98], [0.06, 2.43, 16.1], [-0.93, 5.81, 17.97], [3.52, 0.0, 18.09], [6.04, 3.37, 18.09], [3.72, 2.63, 18.21], [0.21, 2.63, 20.07], [7.03, 0.0, 20.19], [2.52, 3.37, 20.19], [2.59, 5.81, 20.31], [3.58, 2.43, 22.18], [6.04, 3.37, 22.3], [3.52, 0.0, 22.3], [-0.79, 6.0, 22.42], [2.75, 5.98, 24.27], [2.54, 3.33, 24.46], [0.01, 0.02, 24.4], [0.06, 2.45, 24.52], [-0.87, 5.83, 26.36], [1.62, 6.66, 26.53], [6.0, 3.39, 26.5], [3.69, 2.57, 26.73], [0.05, 2.77, 28.57], [6.81, 0.15, 28.33], [2.31, 3.68, 28.4], [2.47, 5.95, 28.86], [5.27, 1.29, 50.5], [-1.52, 6.37, 50.13], [0.61, 2.15, 49.64], [4.25, 2.05, 49.06], [5.52, 3.74, 48.9], [5.6, 1.05, 47.98], [-1.13, 6.08, 47.43], [0.76, 2.03, 46.58], [6.53, 0.35, 46.44], [5.41, 3.82, 45.63], [5.33, 1.24, 45.25], [-1.55, 6.39, 44.9], [-0.56, 3.02, 43.38], [4.34, 4.62, 43.02], [6.4, 0.45, 42.65], [5.54, 3.72, 41.83], [4.29, 2.03, 41.71], [-0.12, 2.69, 40.89], [2.14, 1.0, 40.26], [6.54, 0.34, 39.44], [0.76, 2.03, 39.32], [4.15, 2.13, 38.5], [-0.44, 2.93, 38.13], [4.22, 4.71, 37.77], [5.22, 1.33, 36.26], [-1.43, 6.3, 35.9], [0.63, 2.13, 35.56], [4.29, 2.06, 34.7], [5.55, 3.71, 34.56], [5.63, 0.97, 33.75], [-1.16, 6.04, 33.12], [3.27, 5.4, 32.19], [6.56, 0.41, 32.13], [2.96, 0.37, 31.61], [5.28, 1.37, 31.11], [-1.45, 6.49, 30.57], [0.76, 4.66, 50.5], [2.99, 3.0, 50.13], [3.13, 5.52, 49.64], [-0.26, 5.43, 49.06], [2.99, 0.36, 48.9], [1.09, 4.42, 47.98], [3.38, 2.71, 47.43], [3.28, 5.41, 46.58], [2.02, 3.72, 46.44], [2.88, 0.44, 45.63], [0.82, 4.62, 45.25], [2.96, 3.02, 44.9], [1.97, 6.39, 43.38], [1.82, 1.24, 43.02], [1.89, 3.82, 42.65], [3.02, 0.35, 41.83], [-0.22, 5.4, 41.71], [2.41, 6.07, 40.89], [4.66, 4.38, 40.26], [2.03, 3.71, 39.44], [3.29, 5.41, 39.32], [-0.36, 5.51, 38.5], [2.09, 6.3, 38.13], [1.7, 1.33, 37.77], [0.71, 4.71, 36.26], [3.08, 2.93, 35.9], [3.14, 5.52, 35.58], [-0.24, 5.39, 34.71], [2.99, 0.37, 34.54], [1.19, 4.39, 33.79], [3.43, 2.71, 33.06], [0.81, 2.0, 32.32], [1.98, 3.69, 32.15], [5.34, 3.89, 31.36], [0.67, 4.64, 31.21], [2.81, 2.98, 30.4]], "relaxed_positions_A": [[2.6, 6.12, 7.1], [2.2, 3.68, 7.97], [6.55, 0.16, 8.03], [-0.2, 2.53, 7.52], [-0.9, 5.86, 9.52], [1.62, 6.72, 9.54], [6.01, 3.42, 9.63], [3.71, 2.6, 9.82], [0.17, 2.64, 11.64], [0.01, 0.01, 11.78], [2.5, 3.36, 11.78], [2.59, 5.81, 11.86], [3.58, 2.43, 13.75], [6.04, 3.37, 13.87], [3.52, 0.0, 13.87], [-0.79, 6.0, 13.99], [2.73, 6.0, 15.86], [2.52, 3.37, 15.98], [7.03, 0.0, 15.98], [0.06, 2.43, 16.1], [-0.93, 5.81, 17.97], [3.52, 0.0, 18.09], [6.04, 3.37, 18.09], [3.72, 2.63, 18.21], [0.21, 2.63, 20.07], [7.03, 0.0, 20.19], [2.52, 3.37, 20.19], [2.59, 5.81, 20.31], [3.58, 2.43, 22.18], [6.04, 3.37, 22.3], [3.52, 0.0, 22.3], [-0.79, 6.0, 22.42], [2.75, 5.98, 24.28], [2.51, 3.34, 24.43], [0.01, 0.01, 24.4], [0.04, 2.44, 24.53], [-0.89, 5.82, 26.36], [1.62, 6.66, 26.55], [5.99, 3.39, 26.5], [3.68, 2.58, 26.71], [0.05, 2.8, 28.57], [6.81, 0.17, 28.33], [2.29, 3.71, 28.32], [2.49, 5.94, 28.91], [5.27, 1.29, 50.53], [-1.52, 6.37, 50.15], [0.61, 2.15, 49.67], [4.25, 2.06, 49.09], [5.51, 3.74, 48.93], [5.59, 1.05, 48.01], [-1.14, 6.08, 47.46], [0.76, 2.04, 46.61], [6.53, 0.35, 46.47], [5.4, 3.82, 45.66], [5.33, 1.24, 45.28], [-1.55, 6.39, 44.92], [-0.56, 3.02, 43.41], [4.34, 4.62, 43.05], [6.4, 0.45, 42.67], [5.54, 3.72, 41.86], [4.28, 2.03, 41.74], [-0.12, 2.69, 40.92], [2.13, 1.01, 40.29], [6.54, 0.34, 39.46], [0.76, 2.03, 39.35], [4.14, 2.13, 38.53], [-0.44, 2.93, 38.16], [4.22, 4.71, 37.8], [5.21, 1.33, 36.28], [-1.43, 6.3, 35.93], [0.63, 2.13, 35.55], [4.29, 2.06, 34.72], [5.55, 3.71, 34.63], [5.64, 0.97, 33.8], [-1.18, 6.04, 33.15], [3.25, 5.43, 32.25], [6.54, 0.42, 32.17], [2.94, 0.4, 31.62], [5.26, 1.39, 31.15], [-1.48, 6.52, 30.61], [0.76, 4.67, 50.53], [2.99, 3.0, 50.15], [3.13, 5.52, 49.67], [-0.26, 5.43, 49.09], [2.99, 0.36, 48.93], [1.08, 4.42, 48.01], [3.37, 2.71, 47.46], [3.28, 5.41, 46.61], [2.02, 3.72, 46.47], [2.88, 0.45, 45.66], [0.82, 4.62, 45.28], [2.96, 3.02, 44.92], [1.96, 6.4, 43.41], [1.81, 1.24, 43.05], [1.89, 3.82, 42.67], [3.01, 0.35, 41.86], [-0.23, 5.4, 41.74], [2.4, 6.07, 40.92], [4.66, 4.38, 40.29], [2.03, 3.72, 39.46], [3.28, 5.41, 39.35], [-0.37, 5.51, 38.53], [2.08, 6.3, 38.16], [1.69, 1.33, 37.8], [0.7, 4.71, 36.28], [3.08, 2.93, 35.93], [3.14, 5.51, 35.56], [-0.25, 5.38, 34.73], [2.99, 0.37, 34.57], [1.2, 4.38, 33.84], [3.42, 2.74, 33.11], [0.8, 2.0, 32.41], [1.96, 3.69, 32.18], [5.28, 3.91, 31.31], [0.63, 4.65, 31.28], [2.81, 2.95, 30.52]], "largest_force_eV_per_A": 0.079}, "run_times": ["structure search with the learned potential PET-MAD and D3 (116 atoms): 189 s on 16 vCPUs (Intel Xeon).", "r²SCAN+rVV10 potentials and edges of a bulk crystal in our DFT code, 2 runs (8 to 12 atoms): 6 to 8 s each on 16 vCPUs (AMD EPYC).", "HSE06 band edges of a bulk crystal in our DFT code, 2 runs (8 to 12 atoms): 13 to 21 s each on 16 vCPUs (AMD EPYC).", "r²SCAN+rVV10 relaxation of a slab in our DFT code, 3 runs (44 to 116 atoms): 127 to 712 s each on 16 vCPUs (Intel Xeon).", "r²SCAN+rVV10 single point of a slab in our DFT code, 3 runs (44 to 116 atoms): 52 to 315 s each on 16 vCPUs (Intel Xeon)."]}